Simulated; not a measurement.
{"property": "how strain changes a point defect's energies", "host": "α-Al2O3", "formula": "Al2O3", "defect": "C on a site of Al paired with an interstitial H", "symbol": "C_Al–H_i", "method": "Plane-wave PAW DFT, in a supercell of 190 sites with one k-point away from Γ, Gaussian smearing of 0.01 eV and no symmetry, at 0 K and without vibrations, dispersion or spin–orbit coupling. Each charge starts from its own lowest site, structure and spin, which a search of many sites, rebonded shapes and random moves had found in r²SCAN and HSE06, without strain and with an older build. HSE06 relaxed the atoms to 0.005 eV/Å without strain, and to 0.01 at each strain of the series. DD-r²SCAN and r²SCAN each moved the atoms again, without strain. Each method has its own lattice and elastic constants, and its cutoff's middle is 510 eV in HSE06, 570 eV in DD-r²SCAN and 570 eV in r²SCAN. DD-r²SCAN is a dielectric-dependent global hybrid on r²SCAN, whose 32.2% of exact exchange is the inverse of r²SCAN's optical permittivity. G₀W₀ gives only the slope of the host's gap, on r²SCAN's orbitals and lattice and among 4×4×4 k-points. Each relaxed cell was searched for lower electronic states. A strained one starts from the unstrained structure and magnetic order, so another form may come lower under strain. Dipoles come from the stress less the perfect supercell's, averaged over the defect's own symmetry. Charged formation energies have Kumagai and Oba's correction, with r²SCAN's static permittivity and its slope in the strain. Their dipoles take the band edge's own slope, in place of the program's estimated offset.", "known_error": "Against measurements, and as a share of their mean size, HSE06 missed the volumes of 12 dopants in Si, Ge, GaAs and diamond by 20% on average, the pressure shifts of 16 levels in Si, Ge, GaAs and InP by 19%, and the traceless dipoles of 6 defects in Si and diamond by 26%, with every clear sign right. Most of those levels' shifts are largely the band's own. No other host was checked, and so no oxide or nitride.", "definitions": "Strain and stress are positive in tension. The conventional cell's a lies along x and its b in the plane of x and y, and tensors are listed as xx, yy, zz, yz, xz and xy. The elastic dipole is minus the formation energy's slope in the strain, with the atoms' chemical potentials fixed. The relaxation volume is that energy's slope in the pressure, where 1 Å³ is 6.24 meV/GPa. It's the crystal's change of volume at a fixed number of sites. An atom's listed neighbours are only its nearest, and may leave out bonds that are over about a tenth longer. A charged defect's values depend on where its electrons go, and have the Fermi level tied to the valence band's top unless they name the conduction band. Where a strain splits either edge, dipoles and slopes take its mean, while the series takes the highest valence state and the lowest conduction one. Under biaxial strain the crystal is a film on the named plane with a free face, and under uniaxial stress a bar along the named direction with free sides, both by linear elasticity. Slopes are for the printed orientation under each equivalent plane or direction. The series takes at each sign the one that lowers the energy most, as if the defect could turn. Each charge is oriented and turned by itself, so the difference of two charges' printed slopes needn't be a level's. The values hold only for the printed form and its copies under the host's symmetry. Any form on an unlike site or along an unlike bond wasn't strained, though it can lie close in energy and have slopes of the other sign.", "notes": ["At the charge +2: In the search its energy depended noticeably on the supercell's size.", "By the search it can also take the charge -4, -3 and -2, at which it wasn't strained."], "host_crystal": {"space_group": "R-3c", "a_b_c_Å": {"HSE06": [4.753, 4.753, 12.98], "DD-r²SCAN": [4.719, 4.719, 12.89], "r²SCAN": [4.759, 4.759, 12.996]}, "volume_per_atom_Å3": {"HSE06": 8.46, "DD-r²SCAN": 8.29, "r²SCAN": 8.5}, "bulk_modulus_GPa": {"HSE06": 258, "DD-r²SCAN": 277, "r²SCAN": 255}, "elastic_constants_in_HSE06_GPa": {"C11": 500, "C12": 166, "C13": 121, "C14": 21, "C24": -21, "C33": 503, "C44": 150, "C56": 21, "C66": 167}, "band_gap_eV": {"HSE06": 8.17, "DD-r²SCAN": 10.51, "r²SCAN": 7.15}, "gap_under_pressure_meV_per_GPa": {"HSE06": 51.3, "DD-r²SCAN": 50.2, "r²SCAN": 49.6, "G₀W₀": 56.8}, "dipole_to_add_per_unit_charge_for_the_conduction_band_in_HSE06_eV": [17.6, 17.6, 5.3, 0.0, 0.0, 0.0]}, "states": [{"charge": 2, "net_spin_μB": 0, "structure_in_HSE06": {"point_group_within_0.1_Å": "1", "in_words": "One C lies between the sites, with 3 O at 1.28 Å. One H lies between the sites, with 1 O at 1.00 Å. One Al lies between the sites, with 6 O at 1.89 to 1.94 Å. A site of Al, which in the perfect crystal has 6 neighbours at a mean 1.91 Å, is empty, with 6 O at 1.82 to 1.92 Å from its middle. A site of Al, which in the perfect crystal has 6 neighbours at a mean 1.91 Å, is empty, with 6 O at 1.84 to 2.11 Å from its middle. A site of Al, which in the perfect crystal has 6 neighbours at a mean 1.91 Å, is empty, with 6 O at 1.85 to 1.90 Å from its middle. In all, the count of empty sites is 3, and that of guests and atoms off their own sites 4. The host's other largest moves are Al by 0.38 Å.", "nearest_atoms_Å": ["C -0.02 0.18 1.55", "Al -0.01 0.20 -1.70", "H 0.09 -1.11 -4.02", "Al -0.02 0.18 4.57", "O 0.66 -1.18 -4.84", "O -0.66 1.29 1.56", "O 1.26 0.18 1.57", "O -0.66 -0.93 1.56", "O -0.88 -1.19 -2.71", "O -1.68 0.09 3.82", "O 0.74 1.66 3.81", "O 0.89 -1.21 3.81", "O -0.73 1.67 -2.64", "O 1.64 0.06 -2.64", "O 0.71 -1.30 -0.70", "O 0.91 1.55 -0.70", "O -1.66 0.28 -0.72", "O 0.79 1.52 -4.97", "O -1.59 0.20 -4.99", "Al -0.05 0.26 -5.86"]}, "Bader_charges_and_volumes_in_HSE06": "C +2.42 e and 2.5 Å³; H +0.65 e and 1.1 Å³; Al +2.58 e and 3.2 Å³; the perfect host's Al +2.59 e and 3.1 Å³; the perfect host's O -1.72 e and 12.0 Å³", "elastic_dipole_eV": {"HSE06": [1.1, -1.9, 33.9, 0.5, 2.2, 0.9], "DD-r²SCAN": [0.7, -2.5, 34.0, 0.5, 2.1, 0.9], "r²SCAN": [1.2, -1.9, 33.3, 0.6, 2.1, 0.9]}, "relaxation_volume_Å3": {"HSE06": 7.4, "DD-r²SCAN": 6.7, "r²SCAN": 7.3}, "relaxation_volume_with_the_Fermi_level_at_the_conduction_band_Å3": {"HSE06": 23.8, "DD-r²SCAN": 22.8, "r²SCAN": 23.2}, "slopes_of_the_formation_energy": {"meV_per_%_of_biaxial_strain": {"(0 0 1)": {"HSE06": 171, "DD-r²SCAN": 182, "r²SCAN": 165}}, "meV_per_%_of_strain_under_uniaxial_stress": {"[1 0 0]": {"HSE06": 41, "DD-r²SCAN": 45, "r²SCAN": 39}, "[0 1 0]": {"HSE06": 76, "DD-r²SCAN": 81, "r²SCAN": 74}, "[1 1 0]": {"HSE06": 63, "DD-r²SCAN": 67, "r²SCAN": 61}}}}, {"charge": 0, "net_spin_μB": 0, "structure_in_HSE06": {"point_group_within_0.1_Å": "3", "in_words": "One C has 1 H at 1.04 Å and 3 O at 1.43 Å, and lies 0.65 Å from a site of Al, which in the perfect crystal has 6 neighbours at a mean 1.91 Å. One H has 1 C at 1.04 Å, and lies 0.39 Å from a site of Al, which in the perfect crystal has 6 neighbours at a mean 1.91 Å. The host's other largest moves are O by 0.30 Å, O by 0.30 Å and O by 0.30 Å.", "nearest_atoms_Å": ["C 0.00 0.00 0.52", "H 0.00 0.00 -0.52", "O 0.63 1.24 0.86", "O -1.39 -0.07 0.86", "O 0.76 -1.17 0.86"]}, "Bader_charges_and_volumes_in_HSE06": "C +1.43 e and 3.8 Å³; H +0.17 e and 2.0 Å³", "elastic_dipole_eV": {"HSE06": [-3.8, -3.8, 15.0, 0.0, 0.0, 0.0], "DD-r²SCAN": [-4.1, -4.1, 15.4, 0.0, 0.0, 0.0], "r²SCAN": [-3.7, -3.7, 15.0, 0.0, 0.0, 0.0]}, "relaxation_volume_Å3": {"HSE06": 1.8, "DD-r²SCAN": 1.7, "r²SCAN": 1.9}, "slopes_of_the_formation_energy": {"meV_per_%_of_biaxial_strain": {"(0 0 1)": {"HSE06": 149, "DD-r²SCAN": 156, "r²SCAN": 144}}, "meV_per_%_of_strain_under_uniaxial_stress": {"[1 0 0], [0 1 0], [1 1 0]": {"HSE06": 52, "DD-r²SCAN": 55, "r²SCAN": 51}}}}], "levels": [{"transition": "(+2/0)", "above_the_valence_band_eV": {"HSE06": 3.42, "DD-r²SCAN": 4.38, "r²SCAN": 2.52}, "growth_of_its_distance_from_the_valence_band_meV_per_GPa": {"HSE06": -17, "DD-r²SCAN": -16, "r²SCAN": -17}, "growth_of_its_distance_from_the_conduction_band_meV_per_GPa": {"HSE06": 69, "DD-r²SCAN": 66, "r²SCAN": 67}}], "agreement_of_the_methods": "Each of the defect's volumes and slopes has 3 methods. Of the 11 that aren't close to zero, they agree on every sign, and their range is a median 9% of the largest size. They agree on the order of the charges' volumes.", "series_in_HSE06": {"hydrostatic_pressure": {"volume_change_%": [-1.5, 0.0, 1.5], "pressure_GPa": [3.99, 0.0, -3.74], "band_gap_eV": [8.369, 8.17, 7.973], "charge_+2": {"change_in_formation_energy_meV": [170, 0, -184], "the_same_at_the_conduction_band_meV": [568, 0, -578], "mean_distance_from_C_to_its_3_nearest_O_Å": [1.28, 1.282, 1.283], "mean_distance_from_H_to_its_1_nearest_O_Å": [1.006, 1.003, 1.001]}, "charge_0": {"change_in_formation_energy_meV": [40, 0, -46], "mean_distance_from_C_to_its_1_nearest_H_Å": [1.04, 1.042, 1.044], "mean_distance_from_H_to_its_1_nearest_C_Å": [1.04, 1.042, 1.044]}, "(+2/0)_above_the_valence_band_eV": [3.356, 3.49]}, "biaxial_strain_on_(0 0 1)": {"strain_%": [-2.0, -1.0, 0.0, 1.0, 2.0], "stress_GPa": [-13.01, -6.29, 0.0, 5.88, 11.37], "volume_change_per_unit_strain": 1.52, "band_gap_eV": [8.594, 8.408, 8.17, 7.843, 7.519], "rise_of_the_valence_top_beyond_its_mean_slope_meV": [222, 88, 0, -2, -6], "charge_+2": {"change_in_formation_energy_meV": [67, -6, 0, 160, 296], "the_same_at_the_conduction_band_meV": [915, 470, 0, -494, -1006], "mean_distance_from_C_to_its_3_nearest_O_Å": [1.275, 1.279, 1.282, 1.284, 1.287], "mean_distance_from_H_to_its_1_nearest_O_Å": [1.002, 1.003, 1.003, 1.003, 1.003]}, "charge_0": {"change_in_formation_energy_meV": [-329, -156, 0, 141, 265], "mean_distance_from_C_to_its_1_nearest_H_Å": [1.043, 1.042, 1.042, 1.042, 1.041], "mean_distance_from_H_to_its_1_nearest_C_Å": [1.043, 1.042, 1.042, 1.042, 1.041]}}, "uniaxial_stress_along_[1 0 0]_unless_another_is_named": {"strain_%": [-1.0, 0.0, 1.0], "stress_GPa": [-4.3, 0.0, 4.23], "volume_change_per_unit_strain": 0.53, "band_gap_eV": [8.242, 8.17, 8.053], "rise_of_the_valence_top_beyond_its_mean_slope_meV": [40, 0, 0], "charge_+2": {"direction": ["[0 1 0]", null, "[1 0 0]"], "change_in_formation_energy_meV": [4, 0, 41], "the_same_at_the_conduction_band_meV": [148, 0, -193], "mean_distance_from_C_to_its_3_nearest_O_Å": [1.28, 1.282, 1.282], "mean_distance_from_H_to_its_1_nearest_O_Å": [1.003, 1.003, 1.004]}, "charge_0": {"change_in_formation_energy_meV": [-54, 0, 49], "mean_distance_from_C_to_its_1_nearest_H_Å": [1.042, 1.042, 1.042], "mean_distance_from_H_to_its_1_nearest_C_Å": [1.042, 1.042, 1.042]}}}, "run_times": ["HSE06 relaxation and search for lower states of the perfect supercell, in the DFT code (190 atoms): 35 s on one H200.", "HSE06 relaxation and search for lower states, in the DFT code, 2 runs (191 atoms): 26 to 27 s each on one H100.", "HSE06 relaxations and searches for lower states under strain of the perfect supercell, in the DFT code (190 atoms): 43 s on one H100.", "HSE06 relaxations and searches for lower states under strain of the perfect supercell, in the DFT code, 3 runs (190 atoms): 38 to 74 s each on one H200.", "HSE06 relaxations and searches for lower states under strain, in the DFT code, 2 runs (191 atoms): 148 to 150 s each on one H100.", "DD-r²SCAN relaxation and search for lower states of the perfect supercell, in the DFT code (190 atoms): 36 s on one H200.", "DD-r²SCAN relaxation and search for lower states, in the DFT code, 2 runs (191 atoms): 35 to 50 s each on one H100.", "r²SCAN relaxation and search for lower states of the perfect supercell, in the DFT code (190 atoms): 118 s on 8 vCPUs (AMD EPYC).", "r²SCAN relaxation and search for lower states, in the DFT code, 2 runs (191 atoms): 129 to 131 s each on 8 vCPUs (AMD EPYC 9755)."]}